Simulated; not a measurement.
{"series": "Adsorption of chlorinating gases on amorphous HfO₂ with 6.7 OH per nm²", "what_changes": "the gas", "about": "These values are gathered from the members' own records, and the series may have further members that aren't given here. A pair of members is compared in the methods that have both. The methods disagree on it if two put it in opposite orders, each by more than any stated margin, and it's otherwise too close to tell if one is within that margin. Signs are counted likewise. A percentage is null where the mean size is within the margin. Agreement between methods doesn't show that they're right.", "quantities": [{"quantity": "adsorption energy, in eV", "methods_and_checks": ["Plane-wave PAW DFT, with one adsorbate in a periodic slab's cell. A learned potential proposed the poses, r²SCAN+rVV10 relaxed the best, and the other functionals took its lowest structure, which they relaxed again on metals and left as it was elsewhere, so another form may be lower in them. Each value is for the lowest structure found in which the adsorbate stays whole, counted from the clean slab and the free adsorbate, and is negative for binding. A member that reacted in every start, or in effect in its lowest structure, is missing. Reactions weren't searched for and no barrier was calculated, so a member with no remark on a lower product may be only metastable too. Members can also differ in their cell, as each one's coverage shows, and unlike surfaces in their slab's thickness and in how fully they're ended."], "members": [{"member": "HCl", "note": "0.8 per nm²; hydrogen-bonded; the search also met a lower product of a reaction, at -1.62 eV in r²SCAN+rVV10; its class is unchecked against measurements", "r²SCAN+rVV10": -0.58, "rev-vdW-DF2": -0.53, "RPBE-D3": -0.58, "HSE06-D3": -0.59, "ωB97M-V": -0.43}, {"member": "Cl2", "note": "0.8 per nm²; Cl partly bonded to the surface's Hf at 3.31 Å, hydrogen-bonded, reaching below the outermost atoms; its class is unchecked against measurements", "r²SCAN+rVV10": -0.68, "rev-vdW-DF2": -0.62, "RPBE-D3": -0.52, "HSE06-D3": -0.59, "ωB97M-V": -0.39}, {"member": "BCl3", "note": "0.8 per nm²; B bonded to the surface's O at 1.40 Å, hydrogen-bonded, with 1 O–H bond of the slab opened, reaching below the outermost atoms; its class is unchecked against measurements", "r²SCAN+rVV10": -2.25, "rev-vdW-DF2": -1.99, "RPBE-D3": -1.75, "HSE06-D3": -2.41, "ωB97M-V": -2.25}, {"member": "SOCl2", "note": "0.8 per nm²; O bonded to the surface's Hf at 2.62 Å, hydrogen-bonded, reaching below the outermost atoms; the search also met a lower product of a reaction, at -1.93 eV in r²SCAN+rVV10; its class is unchecked against measurements", "r²SCAN+rVV10": -0.93, "rev-vdW-DF2": -0.73, "RPBE-D3": -0.57, "HSE06-D3": -0.93, "ωB97M-V": -0.95}], "agreement": {"margin": 0.05, "all methods": {"on_each_member's_sign": {"agree": 4, "disagree": 0}, "on_each_pair's_order": {"agree": 3, "disagree": 1, "too_close_to_tell": 2}}, "rev-vdW-DF2 against r²SCAN+rVV10": {"on_each_member's_sign": {"agree": 4, "disagree": 0}, "on_each_pair's_order": {"agree": 6, "disagree": 0}, "mean_difference": 0.143, "mean_absolute_difference_as_percent_of_the_mean_size": 12.8, "mean_absolute_difference_in_changes_between_members_as_percent_of_their_mean_size": 14.6}, "RPBE-D3 against r²SCAN+rVV10": {"on_each_member's_sign": {"agree": 4, "disagree": 0}, "on_each_pair's_order": {"agree": 3, "disagree": 1, "too_close_to_tell": 2}, "mean_difference": 0.255, "mean_absolute_difference_as_percent_of_the_mean_size": 23.0, "mean_absolute_difference_in_changes_between_members_as_percent_of_their_mean_size": 32.3}, "HSE06-D3 against r²SCAN+rVV10": {"on_each_member's_sign": {"agree": 4, "disagree": 0}, "on_each_pair's_order": {"agree": 5, "disagree": 0, "too_close_to_tell": 1}, "mean_difference": -0.02, "mean_absolute_difference_as_percent_of_the_mean_size": 5.9, "mean_absolute_difference_in_changes_between_members_as_percent_of_their_mean_size": 14.4}, "ωB97M-V against r²SCAN+rVV10": {"on_each_member's_sign": {"agree": 4, "disagree": 0}, "on_each_pair's_order": {"agree": 5, "disagree": 0, "too_close_to_tell": 1}, "mean_difference": 0.105, "mean_absolute_difference_as_percent_of_the_mean_size": 10.4, "mean_absolute_difference_in_changes_between_members_as_percent_of_their_mean_size": 20.5}}}]}